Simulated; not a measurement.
{"property": "how strain changes a point defect's energies", "host": "4H-SiC", "formula": "SiC", "defect": "Al on a site of Si", "symbol": "Al_Si", "method": "Plane-wave PAW DFT, in a supercell of 400 sites with one k-point at Γ, Gaussian smearing of 0.01 eV and no symmetry, at 0 K and without vibrations, dispersion or spin–orbit coupling. Each charge starts from its own lowest site, structure and spin, which a search of many sites, rebonded shapes and random moves had found in r²SCAN and HSE06, without strain and with an older build. HSE06 relaxed the atoms to 0.005 eV/Å without strain, and to 0.01 at each strain of the series. DD-r²SCAN and r²SCAN each moved the atoms again, without strain. Each method has its own lattice and elastic constants, and its cutoff's middle is 390 eV in HSE06, 450 eV in DD-r²SCAN and 450 eV in r²SCAN. DD-r²SCAN is a dielectric-dependent global hybrid on r²SCAN, whose 15.1% of exact exchange is the inverse of r²SCAN's optical permittivity. G₀W₀ gives only the slope of the host's gap, on r²SCAN's orbitals and lattice and among 6×6×2 k-points. Each relaxed cell was searched for lower electronic states, with an open shell's net spin held. A strained one starts from the unstrained structure and magnetic order, so another form may come lower under strain. Dipoles come from the stress less the perfect supercell's, averaged over the defect's own symmetry. Charged formation energies have Kumagai and Oba's correction, with r²SCAN's static permittivity and its slope in the strain. Their dipoles take the band edge's own slope, in place of the program's estimated offset.", "known_error": "Against measurements, and as a share of their mean size, HSE06 missed the volumes of 12 dopants in Si, Ge, GaAs and diamond by 20% on average, the pressure shifts of 16 levels in Si, Ge, GaAs and InP by 19%, and the traceless dipoles of 6 defects in Si and diamond by 26%, with every clear sign right. Most of those levels' shifts are largely the band's own. No other host was checked, and so no oxide or nitride.", "definitions": "Strain and stress are positive in tension. The conventional cell's a lies along x and its b in the plane of x and y, and tensors are listed as xx, yy, zz, yz, xz and xy. The elastic dipole is minus the formation energy's slope in the strain, with the atoms' chemical potentials fixed. The relaxation volume is that energy's slope in the pressure, where 1 Å³ is 6.24 meV/GPa. It's the crystal's change of volume at a fixed number of sites. An atom's listed neighbours are only its nearest, and may leave out bonds that are over about a tenth longer. A charged defect's values depend on where its electrons go, and have the Fermi level tied to the valence band's top unless they name the conduction band. Where a strain splits either edge, dipoles and slopes take its mean, while the series takes the highest valence state and the lowest conduction one. Under biaxial strain the crystal is a film on the named plane with a free face, and under uniaxial stress a bar along the named direction with free sides, both by linear elasticity. Slopes are for the printed orientation under each equivalent plane or direction. The series takes at each sign the one that lowers the energy most, as if the defect could turn. Each charge is oriented and turned by itself, so the difference of two charges' printed slopes needn't be a level's. The values hold only for the printed form and its copies under the host's symmetry. Any form on an unlike site or along an unlike bond (basal instead of along c, or the reverse) wasn't strained, though it can lie close in energy and have slopes of the other sign.", "notes": ["The series has no value for the charge 0 at a biaxial strain of +2%, since a carrier left the defect and spread over the supercell."], "host_crystal": {"space_group": "P6_3mc", "a_b_c_Å": {"HSE06": [3.073, 3.073, 10.056], "DD-r²SCAN": [3.069, 3.069, 10.048], "r²SCAN": [3.078, 3.078, 10.077]}, "volume_per_atom_Å3": {"HSE06": 10.28, "DD-r²SCAN": 10.25, "r²SCAN": 10.33}, "bulk_modulus_GPa": {"HSE06": 233, "DD-r²SCAN": 235, "r²SCAN": 227}, "elastic_constants_in_HSE06_GPa": {"C11": 528, "C12": 115, "C13": 58, "C33": 577, "C44": 171, "C66": 207}, "band_gap_eV": {"HSE06": 3.15, "DD-r²SCAN": 3.51, "r²SCAN": 2.61}, "gap_under_pressure_meV_per_GPa": {"HSE06": 2.4, "DD-r²SCAN": 3.0, "r²SCAN": 2.2, "G₀W₀": 4.4}, "dipole_to_add_per_unit_charge_for_the_conduction_band_in_HSE06_eV": [-2.6, -2.6, 6.7, 0.0, 0.0, 0.0]}, "states": [{"charge": 0, "net_spin_μB": 1, "structure_in_HSE06": {"point_group_within_0.04_Å": "m", "in_words": "One Al has 4 C at 1.97 to 2.02 Å, and lies on a site of Si, which in the perfect crystal has 4 neighbours at a mean 1.89 Å. The largest moments, in μB, are 0.12 on C.", "nearest_atoms_Å": ["Al 0.00 0.00 0.00", "C 0.00 -0.02 1.97", "C -1.61 0.90 -0.68", "C 1.61 0.90 -0.68", "C 0.00 -1.90 -0.68"]}, "Bader_charges_and_volumes_in_HSE06": "Al +2.37 e and 4.2 Å³; the perfect host's C -2.87 e and 16.3 Å³; the perfect host's Si +2.87 e and 4.3 Å³", "elastic_dipole_eV": {"HSE06": [7.9, 0.0, 7.8, -0.8, 0.0, 0.0], "DD-r²SCAN": [8.0, -0.2, 7.9, -0.7, 0.0, 0.0], "r²SCAN": [7.5, -0.2, 7.7, -0.3, 0.0, 0.0]}, "relaxation_volume_Å3": {"HSE06": 3.6, "DD-r²SCAN": 3.6, "r²SCAN": 3.5}, "slopes_of_the_formation_energy": {"meV_per_%_of_biaxial_strain": {"(0 0 1)": {"HSE06": -63, "DD-r²SCAN": -64, "r²SCAN": -60}}, "meV_per_%_of_strain_under_uniaxial_stress": {"[1 0 0]": {"HSE06": -72, "DD-r²SCAN": -74, "r²SCAN": -70}, "[1 1 0], [0 1 0]": {"HSE06": -1, "DD-r²SCAN": -1, "r²SCAN": -1}}}}, {"charge": -1, "net_spin_μB": 0, "structure_in_HSE06": {"point_group_within_0.1_Å": "3m", "in_words": "One Al has 4 C at 1.97 to 1.98 Å, and lies on a site of Si, which in the perfect crystal has 4 neighbours at a mean 1.89 Å.", "nearest_atoms_Å": ["Al 0.00 0.00 0.00", "C 0.00 -1.86 -0.66", "C 0.00 0.00 1.98", "C -1.61 0.93 -0.66", "C 1.61 0.93 -0.66"]}, "Bader_charges_and_volumes_in_HSE06": "Al +2.38 e and 4.1 Å³", "elastic_dipole_eV": {"HSE06": [4.2, 4.2, 8.0, 0.0, 0.0, 0.0], "DD-r²SCAN": [4.2, 4.2, 8.1, 0.0, 0.0, 0.0], "r²SCAN": [3.8, 3.8, 7.8, 0.0, 0.0, 0.0]}, "relaxation_volume_Å3": {"HSE06": 3.8, "DD-r²SCAN": 3.8, "r²SCAN": 3.7}, "relaxation_volume_with_the_Fermi_level_at_the_conduction_band_Å3": {"HSE06": 3.4, "DD-r²SCAN": 3.3, "r²SCAN": 3.3}, "slopes_of_the_formation_energy": {"meV_per_%_of_biaxial_strain": {"(0 0 1)": {"HSE06": -68, "DD-r²SCAN": -69, "r²SCAN": -63}}, "meV_per_%_of_strain_under_uniaxial_stress": {"[1 0 0], [1 1 0], [0 1 0]": {"HSE06": -27, "DD-r²SCAN": -28, "r²SCAN": -25}}}}], "levels": [{"transition": "(0/-1)", "above_the_valence_band_eV": {"HSE06": 0.23, "DD-r²SCAN": 0.37, "r²SCAN": 0.17}, "growth_of_its_distance_from_the_valence_band_meV_per_GPa": {"HSE06": 1, "DD-r²SCAN": 1, "r²SCAN": 1}, "growth_of_its_distance_from_the_conduction_band_meV_per_GPa": {"HSE06": 1, "DD-r²SCAN": 2, "r²SCAN": 2}}], "agreement_of_the_methods": "Each of the defect's volumes and slopes has 3 methods. Of the 7 that aren't close to zero, they agree on every sign, and their range is a median 5% of the largest size.", "series_in_HSE06": {"hydrostatic_pressure": {"volume_change_%": [-1.5, 0.0, 1.5], "pressure_GPa": [3.6, 0.0, -3.38], "band_gap_eV": [3.154, 3.146, 3.137], "charge_0": {"change_in_formation_energy_meV": [79, 0, -78], "mean_distance_from_Al_to_its_4_nearest_C_Å": [1.968, 1.979, 1.99]}, "charge_-1": {"change_in_formation_energy_meV": [82, 0, -81], "mean_distance_from_Al_to_its_4_nearest_C_Å": [1.964, 1.975, 1.985]}, "(0/-1)_above_the_valence_band_eV": [0.234, 0.231, 0.228]}, "biaxial_strain_on_(0 0 1)": {"strain_%": [-2.0, -1.0, 0.0, 1.0, 2.0], "stress_GPa": [-13.71, -6.58, 0.0, 6.06, 11.62], "volume_change_per_unit_strain": 1.8, "band_gap_eV": [2.986, 3.073, 3.146, 3.145, 3.042], "rise_of_the_valence_top_beyond_its_mean_slope_meV": [14, 3, 0, 62, 158], "charge_0": {"change_in_formation_energy_meV": [108, 58, 0, -69, null], "mean_distance_from_Al_to_its_4_nearest_C_Å": [1.953, 1.966, 1.979, 1.992, null]}, "charge_-1": {"change_in_formation_energy_meV": [119, 64, 0, -130, -294], "mean_distance_from_Al_to_its_4_nearest_C_Å": [1.949, 1.962, 1.975, 1.988, 2.001]}, "(0/-1)_above_the_valence_band_eV": [0.242, 0.236, 0.231, 0.17, null]}, "uniaxial_stress_along_[1 0 0]_unless_another_is_named": {"strain_%": [-1.0, 0.0, 1.0], "stress_GPa": [-5.12, 0.0, 4.87], "volume_change_per_unit_strain": 0.71, "band_gap_eV": [3.04, 3.146, 3.068], "rise_of_the_valence_top_beyond_its_mean_slope_meV": [55, 0, 50], "charge_0": {"direction": ["[1 1 0]", null, "[1 0 0]"], "change_in_formation_energy_meV": [-31, 0, -73], "mean_distance_from_Al_to_its_4_nearest_C_Å": [1.973, 1.979, 1.984]}, "charge_-1": {"change_in_formation_energy_meV": [-29, 0, -77], "mean_distance_from_Al_to_its_4_nearest_C_Å": [1.97, 1.975, 1.98]}, "(0/-1)_above_the_valence_band_eV": [0.233, 0.231, 0.227]}}, "run_times": ["HSE06 relaxation and search for lower states of the perfect supercell, in the DFT code (400 atoms): 36 s on one H200.", "HSE06 relaxation and search for lower states, in the DFT code (400 atoms): 45 s on one H200.", "HSE06 relaxations and searches for lower states under strain of the perfect supercell, in the DFT code, 3 runs (400 atoms): 63 to 113 s each on one H200.", "HSE06 relaxations and searches for lower states under strain of the perfect supercell, in the DFT code (400 atoms): 61 s on one H100.", "HSE06 relaxations and searches for lower states under strain, in the DFT code, 2 runs (400 atoms): 200 to 271 s each on one H100.", "HSE06 relaxation and search for lower states, in the DFT code, 2 runs (400 atoms): 32 to 97 s each on one H100.", "DD-r²SCAN relaxation and search for lower states of the perfect supercell, in the DFT code (400 atoms): 45 s on one H100.", "DD-r²SCAN relaxation and search for lower states, in the DFT code, 2 runs (400 atoms): 44 to 67 s each on one H100.", "r²SCAN relaxation and search for lower states of the perfect supercell, in the DFT code (400 atoms): 122 s on 16 vCPUs (AMD EPYC).", "r²SCAN relaxation and search for lower states, in the DFT code, 2 runs (400 atoms): 168 to 300 s each on 16 vCPUs (AMD EPYC)."]}